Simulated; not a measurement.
{"reaction": "TiH2Br2 + BH3 → TiH3Br + BH2Br", "what": "Exchange of ligands in the gas: Br on Ti changes places with H on the B of BH3.", "about": "One reaction of two uncharged molecules in the gas. The first is a precursor for atomic layer or chemical vapour deposition, a fragment of one or the product of its earlier exchanges, and the other a co-reactant, etchant, by-product or radical that it may meet. Such reactions run where doses overlap, and are only analogues of those on a surface. The reaction was listed by rule, so the same pair may react faster in another way, and its molecules may never have been made. Each is taken as a monomer, though some, such as BH3 and many of Al's, dimerise. Formulas show which atoms are joined, and no multiple bonds.", "method": {"program": "PySCF 2.15.1, in Gaussian basis sets with density fitting. Elements beyond Kr have scalar-relativistic core potentials, and lighter ones no relativity.", "search": "The learned potential OrbMol-v2 searched each molecule's shapes, conformers and spins. It sought the path from random guesses with the bonds half made, and by drawing the free molecules together, and followed each saddle down on both sides. Isomers of one complex are taken to interconvert freely.", "structures": "The lowest few forms of each molecule and the lowest path's saddles were relaxed in ωB97X-D3(BJ), in def2-TZVP with def2-SVP on C and H. So were that path's intermediates, and the reactants' complex and the deepest one where the potential binds them by over 34 kJ/mol, in one whole spin. That functional also gave the harmonic vibrations (by finite differences), the dipoles, the Mayer bond orders and the Hirshfeld charges, whose free atoms are spherical, spin-restricted Hartree–Fock ones.", "energies": "Single points on those structures in def2-TZVPD, with no counterpoise correction. ωB97M-V is the main method, and each molecule has the spin that is lowest in it. Open shells are unrestricted, and so is a singlet saddle, pair's complex or molecule with a partly filled d shell, where ωB97X-D3(BJ) finds that lower. Those states were tested for stability only in that functional, from which the others start. The d⁰ molecules of Cr, Ru and Os were tested too, unless a doubt says otherwise, but are taken as open shells only where all four functionals prefer that by 8 kJ/mol or more, since exact exchange favours it. Other singlet molecules are restricted and untested. r²SCAN has no exact exchange, and usually puts barriers too low. Spin–orbit coupling is left out, but for the levels of free O, OH and halogen atoms, which are from separate first-order PBE0 runs in our DFT code.", "CCSD(T)": "On restricted Hartree–Fock orbitals with a frozen core, in def2-TZVPP, plus MP2's change on going to def2-QZVPP. It isn't extrapolated to a complete basis. Transition metals' outer s and p shells, and the d shells of Ga to Br and In to I, are correlated in these valence bases with no counterpoise correction, which overbinds their saddles and complexes (by up to 26 kJ/mol, or 39%, in a few tests in MP2).", "thermal_terms": "Ideal gases at 1 bar, of rigid rotors with unscaled harmonic vibrations, each in one conformer. The entropy of modes under about 100 cm⁻¹ is damped by Grimme's formula. All the methods share these terms.", "rates": "Transition-state theory from the free reactants over each saddle, with Eckart's tunnelling. That is in series with their meeting, as hard spheres 5 Å across, and with the products' parting, by detailed balance with such a meeting (or for a single product, with its falling apart at kT/h). They're forward rates, in the limit of high pressure, with any complex in a steady state. An error of 10 kJ/mol changes one eightfold at 300 °C. The shared entropies' error can be tenfold too, and isn't in the spread."}, "known_errors": ["Against measurements on small molecules, ωB97M-V missed three of our five marks. Its reaction enthalpies are off by 7 kJ/mol on average (8%) in 27 cases with no transition metal, which passed, and by 20 (24%) in 14 with one, which missed. Its 16 rates of abstraction are off threefold on average, which passed. Its 12 other rates are off twentyfold, and their changes between like cases by 106%, which missed. The worst are its only two of transition metals: Ti(NMe2)4 with NH3 is ten million times too slow, for no known reason, and Fe(CO)4 with H2, which changes spin, 20,000 times too fast. Its 20 activation energies are off by 7 kJ/mol (42%), which missed. In that order CCSD(T), which lacks that Ti case, is off by 6%, 16%, elevenfold, eightfold and 21%. Four more cases have no calculated rate. Nearly all the rates are of silanes and germanes, and none is of Mo, W, Ru, Rh or Ir, nor of an exchange between centres, a silylation, an addition to an oxo or a transfer of O.", "In 47 random cases with a rate, most of them small, a separate search from other random starts gave one over ten times higher in 1 (2%), by 300,000 times, and over ten times lower in 2.", "DFT refines only the potential's lowest saddle for a stage, unless that fails. "], "molecules": {"TiH2Br2": {"spin": "singlet", "reacting_bonds": ["Ti–Br 2.31 Å, order 1.17"], "dipole_D": 0.24, "symmetry_number": 2}, "BH3": {"spin": "singlet", "reacting_bonds": ["B–H 1.20 Å, order 0.98"], "charges_e": ["B +0.18"], "dipole_D": 0.0, "symmetry_number": 6}, "TiH3Br": {"spin": "singlet", "reacting_bonds": ["Ti–H 1.68 Å, order 0.97"], "dipole_D": 0.68, "symmetry_number": 3}, "BH2Br": {"spin": "singlet", "reacting_bonds": ["B–Br 1.89 Å, order 1.34"], "charges_e": ["B +0.15"], "dipole_D": 0.66, "symmetry_number": 2}}, "reaction_enthalpy_at_298_K_kJ_mol": {"ωB97M-V": 112.3, "PW6B95-D3(BJ)": 118.8, "PBE0-D3(BJ)": 117.0, "r²SCAN-D4": 124.6, "CCSD(T)": 128.4, "range": "16.1 kJ/mol, 13% of their mean size", "signs": "agree"}, "of_which_zero_point_kJ_mol": -3.0, "reaction_entropy_at_298_K_J_mol_K": 10.5, "ωB97M-V_reaction_free_energy_at_1_bar_kJ_mol": {"100 °C": 108.1, "200 °C": 106.7, "300 °C": 105.2, "400 °C": 103.6}, "paths": [{"whole_spin": "singlet", "tries": 64, "path": "The lowest found. A lower one may exist.", "stages": [{"no_barrier": "On the potential the free reactants can fall together into the products' complex with no barrier. ωB97X-D3(BJ) single points at 24 places on that approach, from +1 to -106 kJ/mol over those molecules in their lowest spins, show none over 4 kJ/mol, though one between two of them wouldn't show, and that functional and basis tend to bind more than ωB97M-V does."}], "lowest_complexes_found": [{"what": "the reactants' complex", "enthalpy_over_the_free_reactants_at_298_K_kJ_mol": {"ωB97M-V": -213.2, "PW6B95-D3(BJ)": -234.7, "PBE0-D3(BJ)": -243.7, "r²SCAN-D4": -242.1, "range": "30.5 kJ/mol, 13% of their mean size", "signs": "agree"}, "entropy_at_298_K_J_mol_K": -148.6, "parting": ["Ti–Br 2.32 Å, order 1.19", "B–H 1.28 Å, order 0.62"], "forming": ["Ti–H 1.88 Å, order 0.34", "B–Br 3.81 Å, order 0.00"], "other_bonds_between_the_two": ["Ti–B 2.10 Å, order 0.66", "Ti–H 1.95 Å, order 0.28", "H–B 1.25 Å, order 0.69"], "charge_on_the_first_reactants_atoms_e": 0.08}]}], "rates": {"no_saddle": "The methods enter only by the reaction's free energy, so their agreement says nothing of the rate's error.", "°C": [100, 200, 300, 400], "log10_rate_constant_cm3_per_molecule_and_s": {"ωB97M-V": [-24.7, -21.2, -19.0, -17.4], "PW6B95-D3(BJ)": [-25.6, -22.0, -19.6, -17.9], "PBE0-D3(BJ)": [-25.3, -21.8, -19.4, -17.8], "r²SCAN-D4": [-26.4, -22.6, -20.1, -18.4], "CCSD(T)": [-26.9, -23.0, -20.5, -18.7], "range": [2.2, 1.8, 1.5, 1.3]}, "ωB97M-V_log10_chance_per_collision": [-15.4, -12.1, -9.9, -8.3], "ωB97M-V_limited_at_300_°C_by": "the products' parting, so this is only a ceiling, and the need to line up can make the real rate far lower"}, "doubts": ["Some of these results are doubtful; see the notes after them."], "notes_on_the_results": {"doubts": ["At 100 °C and 1 bar a complex's free energy in ωB97M-V is 157 kJ/mol under both the free reactants' and the products'. So once collisions have cooled it the pair can be held there, and the products may come far more slowly than this rate, which counts only free reactants."]}, "run_times": ["search over shapes, conformers and spins, with the learned potential OrbMol-v2, 4 runs (4 to 5 atoms): 12 to 18 s each on 4 vCPUs (AMD EPYC).", "ωB97X-D3(BJ) relaxations and vibrations, and single points in four functionals, in PySCF (5 atoms): 139 s on 8 vCPUs (Intel Xeon).", "ωB97X-D3(BJ) relaxations and vibrations, and single points in four functionals, in PySCF, 3 runs (4 to 5 atoms): 14 to 59 s each on 4 vCPUs (AMD EPYC).", "search for a reaction's path, with the learned potential OrbMol-v2 (9 atoms): 141 s on 16 vCPUs (AMD EPYC).", "ωB97X-D3(BJ) single points along a path, in PySCF (9 atoms): 201 s on 8 vCPUs (AMD EPYC).", "ωB97X-D3(BJ) relaxation of a complex, its vibrations, and single points in four functionals, in PySCF (9 atoms): 428 s on 8 vCPUs (AMD EPYC).", "CCSD(T) in a triple-zeta basis, and MP2 in that and a quadruple-zeta one, in PySCF (5 atoms): 159 s on 8 vCPUs (AMD EPYC).", "CCSD(T) in a triple-zeta basis, and MP2 in that and a quadruple-zeta one, in PySCF, 3 runs (4 to 5 atoms): 5 to 130 s each on 4 vCPUs (AMD EPYC)."]}